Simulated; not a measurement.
{"formula": "Ba3Sr2Ti5O15", "space_group": "C2/m", "property": "relaxed structure and ground state", "method": {"name": "BLYP", "program": "dft", "in_general": "The crystal is relaxed with density functional theory in a plane-wave PAW code, using BLYP, a GGA functional, with spin. DFT starts from a learned potential's guess (PET-MAD or PET-OMat) where that lies near the starting structure, and from the starting structure too where the guess goes far. A few collinear magnetic orders are tried wherever a moment survives, and the relaxation keeps the starting symmetry unless such an order lowers it. All this is at 0 K, for perfectly ordered crystals, without zero-point energy, spin–orbit coupling, a Hubbard U or long-range dispersion forces.", "caveats": ["The real crystal has Ba and Sr at random. This is an ordered model of it, in a supercell of five formula units, which isn't cubic."]}, "structure": {"cell": {"a": 17.079, "b": 5.698, "c": 6.98, "beta": 105.8}, "sites": [["Ba", "2a", 0, 0, 0], ["Ba", "4i", 0.4002, 0, 0.6015], ["Sr", "4i", 0.1995, 0, 0.8012], ["Ti", "2c", 0, 0, 0.5], ["Ti", "4i", 0.2012, 0, 0.3002], ["Ti", "4i", 0.3976, 0, 0.0994], ["O", "2b", 0, 0.5, 0], ["O", "4f", 0.25, 0.25, 0.5], ["O", "4i", 0.1006, 0, 0.3987], ["O", "4i", 0.2994, 0, 0.1994], ["O", "8j", 0.0523, 0.2474, 0.7], ["O", "8j", 0.1533, 0.2505, 0.0969]], "relaxed_in": "BLYP", "starting_structure": "a guess, made by putting Sr on some of the Ba sites of a supercell of BaTiO3", "before_relaxation": {"space_group": "C2/m", "cell": {"a": 16.793, "b": 5.598, "c": 6.856, "beta": 105.79}, "sites": [["Ba", "2a", 0, 0, 0], ["Ba", "4i", 0.4, 0, 0.6], ["Sr", "4i", 0.2, 0, 0.8], ["Ti", "2c", 0, 0, 0.5], ["Ti", "4i", 0.2, 0, 0.3], ["Ti", "4i", 0.4, 0, 0.1], ["O", "2b", 0, 0.5, 0], ["O", "4f", 0.25, 0.25, 0.5], ["O", "4i", 0.1, 0, 0.4], ["O", "4i", 0.3, 0, 0.2], ["O", "8j", 0.05, 0.25, 0.7], ["O", "8j", 0.15, 0.25, 0.1]]}}, "values": {"volume_Å3_per_atom": 13.07, "density_g_per_cm3": 5.42, "formation_energy_eV_per_atom": -3.214, "band_gap_eV": 1.76, "least_direct_gap_eV": 1.86, "magnetic_order": "none"}, "notes_on_the_results": {"notes": ["Relaxed Ba₃Sr₂Ti₅O₁₅: space group C2/m, 25 atoms in the primitive cell, 13.07 Å³ per atom, 5.42 g/cm³", "Neighbours: Ba1 and Ba2 have 12 O at 2.84 to 2.90 Å [BaO₁₂ cuboctahedron]. Sr has 12 O at 2.79 to 2.86 Å [SrO₁₂ cuboctahedron]. Ti1, Ti2 and Ti3 have 6 O at 1.98 to 2.05 Å [TiO₆ octahedron]. O1 has 2 Ti at 2.05 Å (180° apart) and 4 Ba (2 at 2.84 and 2 at 2.85 Å). O2 and O6 have 2 Ti at 2.00 to 2.02 Å (178 to 180° apart), 2 Ba at 2.85 to 2.90 Å and 2 Sr at 2.79 to 2.86 Å. O3 and O5 have 2 Ti at 2.01 to 2.03 Å (179 to 180° apart), 3 Ba at 2.84 to 2.88 Å and 1 Sr at 2.80 to 2.86 Å. O4 has 2 Ti at 1.98 and 1.99 Å (180° apart), 3 Sr (1 at 2.84 and 2 at 2.85 Å) and 1 Ba at 2.87 Å. The shortest Sr–Ti distance is 3.46 Å, Ba–Ti 3.48 Å and Ti–Ti 3.97 Å.", "Formation energy: −3.214 eV per atom, from bcc Ba (space group Im-3m), fcc Sr (space group Fm-3m), hcp Ti (space group P6_3/mmc) and O₂ molecules.", "Magnetism: no moments survive from a start with parallel spins.", "Band gap (BLYP): 1.76 eV, indirect, from the zone-boundary point k = (1, 0, −0.5) to Γ. The least direct gap is 1.86 eV, at a point near k = (0.1, 0.06, 0.11). Here k is in the reciprocal axes of the conventional cell."]}, "run_times": {"this_calculation": ["The learned potential PET-MAD, first guess at the structure, which DFT may not use (25 atoms): 16 s on 4 vCPUs (AMD EPYC).", "BLYP single point (25 atoms, 36 k-points, spin-polarised): 24 s on 4 vCPUs (Intel Xeon).", "BLYP single point (25 atoms, 128 k-points): 18 s on 16 vCPUs (AMD EPYC).", "BLYP relaxation (25 atoms, 36 k-points, 7 steps): 12 s on 16 vCPUs (AMD EPYC).", "BLYP single point with band energies, 3 runs (25 atoms, 36 k-points): from 7 s (bands at 35 k-points) to 11 s (bands at 81 k-points) on 16 vCPUs (AMD EPYC), summing to 28 s.", "BLYP single point with band energies (25 atoms, 36 k-points, bands at 10 k-points): 18 s on 4 vCPUs (Intel Xeon).", "Together these used 19 vCPU-minutes."]}}